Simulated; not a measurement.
{"reaction": "TaHF4 + H2 → TaH2F3 + HF", "what": "Hydrogenolysis in the gas: one H of H2 takes the place of F on Ta, and that leaves with the other.", "about": "One reaction of two uncharged molecules in the gas. The first is a precursor for atomic layer or chemical vapour deposition, a fragment of one or the product of its earlier exchanges, and the other a co-reactant, etchant, by-product or radical that it may meet. Such reactions run where doses overlap, and are only analogues of those on a surface. The reaction was listed by rule, so the same pair may react faster in another way, and its molecules may never have been made. Each is taken as a monomer, though some, such as BH3 and many of Al's, dimerise. Formulas show which atoms are joined, and no multiple bonds.", "method": {"program": "PySCF 2.15.1, in Gaussian basis sets with density fitting. Elements beyond Kr have scalar-relativistic core potentials, and lighter ones no relativity.", "search": "The learned potential OrbMol-v2 searched each molecule's shapes, conformers and spins. It sought the path from random guesses with the bonds half made, and by drawing the free molecules together, and followed each saddle down on both sides. Isomers of one complex are taken to interconvert freely.", "structures": "The lowest few forms of each molecule and the lowest path's saddles were relaxed in ωB97X-D3(BJ), in def2-TZVP with def2-SVP on C and H. So were that path's intermediates, and the reactants' complex and the deepest one where the potential binds them by over 34 kJ/mol, in one whole spin. That functional also gave the harmonic vibrations (by finite differences), the dipoles, the Mayer bond orders and the Hirshfeld charges, whose free atoms are spherical, spin-restricted Hartree–Fock ones.", "energies": "Single points on those structures in def2-TZVPD, with no counterpoise correction. ωB97M-V is the main method, and each molecule has the spin that is lowest in it. Open shells are unrestricted, and so is a singlet saddle, pair's complex or molecule with a partly filled d shell, where ωB97X-D3(BJ) finds that lower. Those states were tested for stability only in that functional, from which the others start. The d⁰ molecules of Cr, Ru and Os were tested too, unless a doubt says otherwise, but are taken as open shells only where all four functionals prefer that by 8 kJ/mol or more, since exact exchange favours it. Other singlet molecules are restricted and untested. r²SCAN has no exact exchange, and usually puts barriers too low. Spin–orbit coupling is left out, but for the levels of free O, OH and halogen atoms, which are from separate first-order PBE0 runs in our DFT code.", "CCSD(T)": "On restricted Hartree–Fock orbitals with a frozen core, in def2-TZVPP, plus MP2's change on going to def2-QZVPP. It isn't extrapolated to a complete basis. Transition metals' outer s and p shells, and the d shells of Ga to Br and In to I, are correlated in these valence bases with no counterpoise correction, which overbinds their saddles and complexes (by up to 26 kJ/mol, or 39%, in a few tests in MP2).", "thermal_terms": "Ideal gases at 1 bar, of rigid rotors with unscaled harmonic vibrations, each in one conformer. The entropy of modes under about 100 cm⁻¹ is damped by Grimme's formula. All the methods share these terms.", "rates": "Transition-state theory from the free reactants over each saddle, with Eckart's tunnelling. That is in series with their meeting, as hard spheres 5 Å across, and with the products' parting, by detailed balance with such a meeting (or for a single product, with its falling apart at kT/h). They're forward rates, in the limit of high pressure, with any complex in a steady state. An error of 10 kJ/mol changes one eightfold at 300 °C. The shared entropies' error can be tenfold too, and isn't in the spread."}, "known_errors": ["Against measurements on small molecules, ωB97M-V missed three of our five marks. Its reaction enthalpies are off by 7 kJ/mol on average (8%) in 27 cases with no transition metal, which passed, and by 20 (24%) in 14 with one, which missed. Its 16 rates of abstraction are off threefold on average, which passed. Its 12 other rates are off twentyfold, and their changes between like cases by 106%, which missed. The worst are its only two of transition metals: Ti(NMe2)4 with NH3 is ten million times too slow, for no known reason, and Fe(CO)4 with H2, which changes spin, 20,000 times too fast. Its 20 activation energies are off by 7 kJ/mol (42%), which missed. In that order CCSD(T), which lacks that Ti case, is off by 6%, 16%, elevenfold, eightfold and 21%. Four more cases have no calculated rate. Nearly all the rates are of silanes and germanes, and none is of Mo, W, Ru, Rh or Ir, nor of an exchange between centres, a silylation, an addition to an oxo or a transfer of O.", "In 47 random cases with a rate, most of them small, a separate search from other random starts gave one over ten times higher in 1 (2%), by 300,000 times, and over ten times lower in 2.", "DFT refines only the potential's lowest saddle for a stage, unless that fails. "], "molecules": {"TaHF4": {"spin": "singlet", "reacting_bonds": ["Ta–F 1.85 Å, order 1.06"], "charges_e": ["Ta +0.94"], "dipole_D": 0.06, "symmetry_number": 2}, "H2": {"spin": "singlet", "reacting_bonds": ["H–H 0.76 Å, order 1.00"], "dipole_D": 0.0, "symmetry_number": 2}, "TaH2F3": {"spin": "singlet", "reacting_bonds": ["Ta–H 1.75 Å, order 0.97"], "charges_e": ["Ta +0.84"], "dipole_D": 0.05, "symmetry_number": 2}, "HF": {"spin": "singlet", "reacting_bonds": ["H–F 0.93 Å, order 0.97"], "dipole_D": 1.9, "symmetry_number": 1}}, "reaction_enthalpy_at_298_K_kJ_mol": {"ωB97M-V": 174.6, "PW6B95-D3(BJ)": 175.2, "PBE0-D3(BJ)": 168.6, "r²SCAN-D4": 188.4, "CCSD(T)": 175.1, "range": "19.8 kJ/mol, 11% of their mean size", "signs": "agree"}, "of_which_zero_point_kJ_mol": 11.5, "reaction_entropy_at_298_K_J_mol_K": 23.0, "ωB97M-V_reaction_free_energy_at_1_bar_kJ_mol": {"100 °C": 166.1, "200 °C": 164.1, "300 °C": 162.3, "400 °C": 160.6}, "paths": [{"whole_spin": "singlet", "tries": 192, "path": "The lowest found. A lower one may exist.", "stages": [{"saddle_between": "the reactants' complex and the products' complex, by descents in DFT", "imaginary_mode_cm-1": "319i", "enthalpy_over_the_free_reactants_at_298_K_kJ_mol": {"ωB97M-V": 157.3, "PW6B95-D3(BJ)": 159.3, "PBE0-D3(BJ)": 148.2, "r²SCAN-D4": 153.8, "CCSD(T)": 159.0, "range": "11.1 kJ/mol, 7% of their mean size", "signs": "agree"}, "of_which_zero_point_kJ_mol": 12.7, "entropy_at_298_K_J_mol_K": -116.7, "parting": ["Ta–F 2.24 Å, order 0.37", "H–H 1.19 Å, order 0.25"], "forming": ["Ta–H 1.88 Å, order 0.69", "H–F 1.05 Å, order 0.60"], "other_bonds_between_the_two": ["Ta–H 2.13 Å, order 0.16"], "charge_on_the_first_reactants_atoms_e": -0.05, "structure_Å": "Ta 0.00 0.00 0.00; F 0.48 -0.41 -1.76; F -0.55 -1.74 0.34; F 0.46 -0.18 2.19; F 1.39 1.22 0.18; H -1.32 0.81 -0.78; H -0.42 0.39 2.05; H -1.16 0.83 1.23"}], "lowest_complexes_found": [{"what": "the products' complex", "enthalpy_over_the_free_reactants_at_298_K_kJ_mol": {"ωB97M-V": 144.0, "PW6B95-D3(BJ)": 147.3, "PBE0-D3(BJ)": 142.9, "r²SCAN-D4": 155.9, "range": "13.0 kJ/mol, 9% of their mean size", "signs": "agree"}, "entropy_at_298_K_J_mol_K": -94.6, "parting": ["Ta–F 2.47 Å, order 0.19", "H–H 2.06 Å, order 0.00"], "forming": ["Ta–H 1.77 Å, order 0.95", "H–F 0.94 Å, order 0.92"], "charge_on_the_first_reactants_atoms_e": -0.12}]}], "rates": {"°C": [100, 200, 300, 400], "log10_rate_constant_cm3_per_molecule_and_s": {"ωB97M-V": [-34.5, -29.7, -26.6, -24.4], "PW6B95-D3(BJ)": [-34.8, -30.0, -26.8, -24.6], "PBE0-D3(BJ)": [-33.3, -28.7, -25.8, -23.7], "r²SCAN-D4": [-34.6, -29.5, -26.3, -24.1], "CCSD(T)": [-34.8, -29.9, -26.8, -24.5], "range": [1.5, 1.3, 1.0, 0.9]}, "ωB97M-V_log10_chance_per_collision": [-25.7, -21.0, -17.9, -15.7], "ωB97M-V_limited_at_300_°C_by": "a saddle", "ωB97M-V_tunnelling_factor_at_the_highest_saddle": [1.0, 1.0, 1.0, 1.0]}, "run_times": ["search over shapes, conformers and spins, with the learned potential OrbMol-v2, 4 runs (2 to 6 atoms): 12 to 38 s each on 4 vCPUs (AMD EPYC, Intel Xeon).", "ωB97X-D3(BJ) relaxations and vibrations, and single points in four functionals, in PySCF, 3 runs (6 atoms): 101 to 149 s each on 8 vCPUs (AMD EPYC, Intel Xeon).", "ωB97X-D3(BJ) relaxations and vibrations, and single points in four functionals, in PySCF, 2 runs (2 atoms): 8 to 10 s each on 4 vCPUs (AMD EPYC).", "search for a reaction's path, with the learned potential OrbMol-v2, 2 runs (8 atoms): 96 to 257 s each on 16 vCPUs (AMD EPYC, Intel Xeon).", "ωB97X-D3(BJ) saddle search and vibrations, and single points in four functionals, in PySCF (8 atoms): 736 s on 8 vCPUs (AMD EPYC).", "ωB97X-D3(BJ) relaxation of a complex, its vibrations, and single points in four functionals, in PySCF (8 atoms): 218 s on 8 vCPUs (AMD EPYC).", "CCSD(T) in a triple-zeta basis, and MP2 in that and a quadruple-zeta one, in PySCF, 3 runs (6 to 8 atoms): 172 to 595 s each on 8 vCPUs (AMD EPYC, Intel Xeon).", "CCSD(T) in a triple-zeta basis, and MP2 in that and a quadruple-zeta one, in PySCF, 2 runs (2 atoms): 4 s each on 4 vCPUs (AMD EPYC).", "search for forms with the ligands in other places, with the learned potential OrbMol-v2 (6 atoms): 34 s on 4 vCPUs (AMD EPYC)."]}